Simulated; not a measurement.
{"formula": "Ba3SrRe2O9", "space_group": "P6_3/m", "property": "effective masses", "method": {"name": "r²SCAN without spin–orbit coupling or phonons, as the bare bands' conductivity masses, averaged over each edge's carriers at 300 K", "program": "The DFT code and BoltzTraP2 26.3.1"}, "notes": ["A carrier's mass is the harmonic mean over directions.", "The distance to the next band is the least at one k-point, among the states within 0.1 eV of the edge.", "The masses are averaged over magnetic domains.", "The moments are held in their order, which a real crystal may have lost at 300 K. Another order, even of nearly the same energy, can halve or double a heavy mass.", "The remaining notes are on the crystal's structure and ground state.", "The ground state's band edges weren't searched for again with spin–orbit coupling, so its gap with that may be too wide. The ground state's two gaps alone don't show whether spin–orbit coupling has inverted the bands.", "With spin–orbit coupling a gap in r²SCAN is usually too narrow, unless the bands are inverted, so it needn't be nearer the real one than the gap without.", "The magnetic orders were compared without spin–orbit coupling, which is strong on Re, and can change which is lowest.", "r²SCAN can choose the wrong magnetic order, or give one to a crystal that really has none."], "caution": "Some of these results are doubtful; see the notes after them.", "structure": {"cell": {"a": 6.062, "c": 14.604}, "sites": [["Ba", "2a", 0, 0, 0.25], ["Ba", "4f", "1/3", "2/3", 0.1086], ["Sr", "2b", 0, 0, 0], ["Re", "4f", "1/3", "2/3", 0.668], ["O", "6h", 0.4665, 0.0073, 0.25], ["O", "12i", 0.1457, 0.3642, 0.6]], "relaxed_in": "r²SCAN", "starting_structure": "a guess, made by putting other elements into another crystal's structure, and relaxing or resizing it with learned potentials"}, "values": {"electron_mass_mₑ": 5.0, "electron_masses_by_direction_mₑ": {"in the ab plane": 9.2, "along c": 2.6}, "electron_density_of_states_mass_mₑ": 6.7, "effective_density_of_conduction_states_at_300_K_per_cm3": 4.4e+20, "distance_to_the_next_conduction_band_of_its_spin_eV": 0.0, "hole_mass_mₑ": 2.9, "hole_masses_by_direction_mₑ": {"in the ab plane": 3.0, "along c": 2.6}, "hole_density_of_states_mass_mₑ": 3.7, "effective_density_of_valence_states_at_300_K_per_cm3": 1.8e+20, "distance_to_the_next_valence_band_of_its_spin_eV": 0.0}, "ground_state": {"method": "r²SCAN", "program": "dft", "energy_above_hull_meV_per_atom": 15, "magnetic_order": "antiferromagnetic"}, "notes_on_the_results": {"notes": ["Spin–orbit coupling, which is left out, takes much of r²SCAN's gap, so the real masses may be far from these, and even several times lighter.", "HSE06 puts a band edge in another valley, so the masses may differ from these.", "The gap of these bands, 0.22 eV, is well under HSE06's, 1.31, but HSE06 can overstate the gaps of such compounds, so either may be the nearer.", "The real crystal may be a metal, without these band edges.", "The magnetic cell is twice as large as the crystal's primitive cell. That folds the bands, so the next band can be the same one, brought from another wavevector.", "The remaining notes are on the crystal's structure and ground state.", "Without a U, the gap in r²SCAN of a compound with moments on an open d shell can be several times too narrow."], "on_the_method": {"known_error": "We have no test on magnets or on bands as narrow as its electrons', whose masses depend strongly on the functional, and whose real carriers often hop as small polarons."}}, "run_times": {"this_property": ["r²SCAN single point with band energies, 5 runs (60 atoms, 54 k-points, spin-polarised): from 58 s (bands at 24 k-points) to 8.4 min (bands at 257 k-points) on 16 vCPUs, summing to 24 min.", "BoltzTraP2, band interpolation and Boltzmann transport (60 atoms, 24 bands, 413 irreducible k-points): 4 s on 4 vCPUs (AMD EPYC).", "Together these used 6.4 vCPU-hours."]}}